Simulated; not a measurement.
{"property": "ideal tensile strength", "host": "TiAl3", "host_structure": "D0₂₂", "load": "tension along [1 0 0]", "series": ["Ideal strengths of D0₂₂ TiAl3", "The ideal strength of D0₂₂ crystals in tension along [1 0 0]"], "definition": "The crystal is stretched along [1 0 0], which is z, with its atoms and the other five stresses relaxed. The x axis is along [0 1 0]. The ideal strength is the first peak of the true stress against the engineering strain, along a path that keeps the cell's periodicity and the symmetry that the load leaves. It is an upper bound for a crystal with no defects, and real ones usually fail far below it.", "method": "r²SCAN, PBEsol and RPBE each relaxed the crystal and followed its own path, in VASP 6.6.1 (a patched build), in a cell of 4 atoms with 3,087 k-points and Methfessel–Paxton smearing of 0.2 eV. All values are from plane waves to 600 eV and the PAW datasets Ti_sv_GW and Al. Stresses were corrected for the basis's Pulay stress. An optimiser of ours relaxed whatever the load's symmetry leaves free, until what was left should change the stress by about 1% or 0.02 GPa, though a point, even the peak, can be some 6% high where the crystal is about to give way. The highest point was then nudged, within that symmetry, and relaxed again more tightly. A fall of under 2% or 0.12 GPa isn't counted as a peak. The peak is the highest calculated point, so its strain can be off by half a step, and its stress can be about 2% low. The runs had no spin, and at the highest stress a start from parallel moments found no lower state. r²SCAN's path was tested near its highest stress, and further back if it was unstable there. The test took the phonons by finite displacements (Phonopy), at the 8 wavevectors of a supercell of 32 atoms with 128 k-points, and long waves in every direction from the elastic constants under that stress. It misses instabilities at other wavevectors, and any that has healed by that strain. Wavevectors are in the conventional cell's reciprocal vectors. There is no spin–orbit coupling, zero-point motion or temperature.", "known_errors": "On the cases calculated so far, the main method missed its check against published measurements, most of them taken from abstracts or at second hand: the limit in tension should be at least the strength of the best whiskers, nanowires and sheets, and was 2.4 times that at the median of 31 axes. But it was over 10% below in 5, mostly fcc metals along [1 1 0], whose measurements are themselves doubtful. Over all, the order was right in 84% of the pairs whose measurements differ by over 30%. In a sample of cases, a finer k-mesh with less smearing moved most peaks by under 1%, but several metals' by up to 7%. Where a curve pauses, the mesh can also decide whether that pause counts as the first peak, and so change the value severalfold. Single points in a second code, our DFT code, on the same structures gave most peak stresses within 2%, and all over 1 GPa within 6%. A metal's first slope is less certain than its peak. ", "peak_stress_GPa": {"r2SCAN": 17.8, "PBEsol": 16.8, "RPBE": 16.0}, "agreement": "The methods span 1.8 GPa, or 11% of their mean size.", "strain_at_the_peak_percent": {"r2SCAN": 12.5, "PBEsol": 12.5, "RPBE": 12.8}, "how_the_path_ends": {"r2SCAN, PBEsol and RPBE": "The stress passes through a smooth peak."}, "earlier_instability": "In r²SCAN no tested phonon or long wave is clearly unstable at a strain of 12.5%, where the stress is 100% of its highest.", "peak_stress_over_modulus_under_this_load_r2SCAN": 0.107, "unstrained_crystal": {"space_group": "I4/mmm (139)", "conventional_cell_to_which_the_indices_refer": {"r2SCAN": {"a_ang": 3.821, "c_ang": 8.559}, "PBEsol": {"a_ang": 3.817, "c_ang": 8.558}, "RPBE": {"a_ang": 3.872, "c_ang": 8.676}}, "modulus_under_this_load_from_the_elastic_constants_r2SCAN_GPa": 167, "the_same_from_a_parabola_through_the_path's_first_three_points_r2SCAN_GPa": 167, "structure_r2SCAN": {"cell_ang": [[1.911, 4.28, -1.911], [-1.911, 4.28, 1.911], [1.911, -4.28, 1.911]], "atoms_ang": ["Ti 0.000 0.000 0.000", "Al 0.000 4.280 0.000", "Al 1.911 2.140 0.000", "Al 0.000 2.140 1.911"]}}, "path_r2SCAN": {"columns": ["strain_percent", "stress_GPa", "energy_meV_per_atom", "volume_change_percent", "strain_along_x_percent", "strain_along_y_percent", "the_Ti–Al_bond_that_stretches_most_ang"], "rows": ["0.0 | 0.0 | 0.0 | 0.0 | 0.0 | 0.0 | 2.869", "1.0 | 1.67 | 0.8 | 0.5 | -0.4 | -0.1 | 2.88", "2.5 | 4.15 | 5.1 | 1.2 | -1.0 | -0.2 | 2.898", "5.0 | 8.19 | 19.9 | 2.5 | -2.0 | -0.4 | 2.93", "7.5 | 12.0 | 43.9 | 4.0 | -3.0 | -0.3 | 2.966", "10.0 | 15.5 | 76.3 | 5.5 | -4.0 | -0.2 | 3.004", "12.5 | 17.8 | 115.4 | 6.6 | -5.8 | 0.5 | 3.051", "13.1 | 17.8 | 125.8 | 6.6 | -6.6 | 1.0 | 3.067", "13.8 | 9.82 | 131.5 | 3.6 | -12.3 | 3.8 | 3.123", "15.0 | 6.9 | 140.1 | 2.7 | -15.0 | 5.0 | 3.159"]}, "tests_of_stability_r2SCAN": {"columns": ["strain_percent", "lowest_phonon", "stiffness_of_the_softest_long_wave_GPa"], "rows": ["12.5 | 2.87 THz at q = (0.5, 0.5, 0) | 13.2"]}, "path_PBEsol_strain_percent_and_stress_GPa": "0.0 0.0; 1.0 1.58; 2.5 3.94; 5.0 7.77; 7.5 11.4; 10.0 14.7; 12.5 16.8; 13.1 16.8; 13.8 9.42; 15.0 6.7", "path_RPBE_strain_percent_and_stress_GPa": "0.0 0.04; 1.0 1.49; 2.5 3.68; 5.0 7.25; 7.5 10.6; 10.0 13.6; 12.5 15.9; 12.8 16.0; 13.1 16.0; 13.4 15.5; 13.8 9.12; 15.0 6.13", "at_the_highest_stress_r2SCAN": {"space_group": "Immm (71)", "stresses_xx_yy_zz_yz_xz_xy_GPa_tension_positive": [0.01, 0.01, 17.8, 0.0, 0.0, 0.0], "bonds_in_the_cell_with_their_lengths_unstrained_and_here_ang": ["4 Ti–Al: 2.87 to 3.05", "4 Al–Al: 2.87 to 3.03", "4 Ti–Al: 2.70 to 2.80", "4 Al–Al: 2.70 to 2.80", "4 Al–Al: 2.87 to 2.82", "4 Ti–Al: 2.87 to 2.79"], "structure": {"cell_ang": [[1.801, 4.302, -2.149], [-1.801, 4.302, 2.149], [1.801, -4.302, 2.149]], "atoms_ang": ["Ti 0.000 0.000 0.000", "Al 0.000 4.302 0.000", "Al 1.801 2.137 0.000", "Al 0.000 2.165 2.149"]}}, "run_times": ["r²SCAN relaxation of the crystal, in VASP (4 atoms): 1,099 s on 16 vCPUs (AMD EPYC).", "r²SCAN relaxations along the path, in VASP, 3 runs (4 atoms): 413 to 1,313 s each on 16 vCPUs (AMD EPYC).", "r²SCAN single point at the peak, and a trial of moments, in VASP (4 atoms): 574 s on 16 vCPUs (AMD EPYC).", "r²SCAN phonons and stiffness of the unstrained crystal, in VASP (32 atoms): 3,441 s on 32 vCPUs (AMD EPYC).", "r²SCAN phonons and stiffness of the strained crystal, in VASP (32 atoms): 5,366 s on 32 vCPUs (Intel Xeon).", "PBEsol relaxation of the crystal, in VASP (4 atoms): 74 s on 16 vCPUs (AMD EPYC).", "PBEsol relaxations along the path, in VASP (4 atoms): 1,045 s on 16 vCPUs (AMD EPYC).", "RPBE relaxation of the crystal, in VASP (4 atoms): 87 s on 16 vCPUs (AMD EPYC).", "RPBE relaxations along the path, in VASP, 2 runs (4 atoms): 168 to 1,222 s each on 16 vCPUs (AMD EPYC, Intel Xeon)."]}